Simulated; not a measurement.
{"material": "P4/nmm LaOCl(001) on I-42m Cu₂ZnGeSe₄(001)", "family": "junctions of semiconductors and insulators", "design": {"substrate": "Cu2ZnGeSe4", "film": "LaOCl", "fit": 1}, "method": "One abrupt interface between two stoichiometric slabs in vacuum, at 0 K, with the film strained to the substrate. Indices are on the axes of each space group's standard setting. Each crystal was relaxed beforehand in r²SCAN+rVV10 in VASP. The learned potential PET-MAD ranked its faces and endings, and with D3 chose the arrangement, and but for magnetic metals and some other magnets set the film's thinning and inner displacements and each slab's far face, which DFT holds as they are. r²SCAN+rVV10 in our DFT code (PAW, 480 eV, dipole correction) relaxed up to 6 Å on each side of the interface, and the same atoms of each slab alone, for up to three pairs of endings. The values are those of the pair with the highest work of separation less the cost of its two cuts, which is the potential's less what the bare slabs gain in DFT. Band edges are those of the unstrained bulk crystals in HSE06, plus any spin–orbit shift from r²SCAN in VASP, lined up by the atoms' potentials in each slab's middle, and followed to the interface along any field there.", "check_against_measurements": {"summary": "The valence offsets were compared with published measurements on 103 pairs, whatever face was measured, and the conduction offsets on 40, many of them derived from measured gaps. They were 0.91 and 0.93 eV off (root mean square). Half of the valence offsets were within 0.38 eV, but 19 missed by over 1 eV, and the worst by 3.9 eV. Sorted afterwards, those with a face that is said to be made neutral by a partly filled plane, or with a warning of a field, did no better than predicting no change, and those with a gap of over 6 eV were about 1.2 eV off. The work and the dipole are unchecked. About a fifth of the library was added after this comparison: most of its magnets, ordered alloys and semimetals, every crystal of over 24 atoms, and those with Pr, Nd or a noble gas.", "properties": {"valence offset": {"bar": "missed, with a mean error in a change of 0.92 eV, against a bar of 0.35 and 1.76 for predicting no change", "least_change_taken_as_resolved": "0.95 eV"}, "conduction offset": {"bar": "missed, with a mean error in a change of 0.70 eV, against a bar of 0.35 and 1.42 for predicting no change", "least_change_taken_as_resolved": "0.95 eV"}}}, "warnings": ["Nothing tests how far the two crystals would react in time, or whether this interface could be grown. Other faces, endings or oxygen contents can give very different values."], "caution": "Some of these results are doubtful; see the notes after them.", "substrate": {"formula": "Cu2ZnGeSe4", "space_group": "I-42m", "lattice_lengths_A": [5.562, 5.562, 11.136], "face": "(001)", "cells_in_the_ending": 1, "outer_planes_before_relaxing": "Cu, Se₂ at 1.3 Å, ZnGe at 2.8 Å (the cut goes through a plane of Cu₂, and leaves it partly filled, with Cu)", "on_the_relaxed_bare_face": "each element's outermost atom lies at a depth of 0.0 Å for Cu, 0.2 Å for Se, 1.6 Å for Zn and 1.7 Å for Ge", "hse06_gap_eV": 0.8, "r2scan_rvv10_gap_without_spin_orbit_coupling_eV": 0.11, "spin_orbit_coupling_included": true, "bare_ionisation_energy_eV": 5.18, "bare_electron_affinity_eV": 4.38}, "film": {"formula": "LaOCl", "space_group": "P4/nmm", "lattice_lengths_A": [4.099, 4.099, 6.889], "face": "(001)", "cells_in_the_ending": 1, "outer_planes_before_relaxing": "Cl, La at 1.3 Å, O₂ at 2.5 Å", "on_the_relaxed_bare_face": "each element's outermost atom lies at a depth of 0.0 Å for Cl, 1.5 Å for La and 2.8 Å for O", "note": "The lattice lengths are the unstrained crystal's, and the bare levels the strained film's.", "hse06_gap_eV": 5.6, "r2scan_rvv10_gap_without_spin_orbit_coupling_eV": 4.47, "spin_orbit_coupling_included": true, "bare_ionisation_energy_eV": 7.99, "bare_electron_affinity_eV": 2.38}, "fit": "2 cells of LaOCl(001) on 1 of Cu₂ZnGeSe₄(001), with [1-10] along [100], in 30.9 Å² and 68 atoms; the film is strained by −4.1% and −4.1% in the plane and +4.9% along its normal", "values": {"valence_offset_eV": -3.06, "conduction_offset_eV": 1.74, "work_of_separation_J_per_m2": 0.41, "shortest_distance_across_A": 2.63, "interface_dipole_eV": -0.25, "alignment": "straddling (type I), with the lower conduction edge in Cu₂ZnGeSe₄ and the higher valence edge in Cu₂ZnGeSe₄"}, "standard_errors": {}, "definitions": {"valence_offset_eV": "The film's valence edge less the substrate's.", "conduction_offset_eV": "The film's conduction edge less the substrate's.", "work_of_separation_J_per_m2": "The energy to part the interface into two relaxed slabs, with the film still strained.", "shortest_distance_across_A": "The shortest distance between an atom of the substrate and one of the film.", "interface_dipole_eV": "How far joining raises the film's levels against the substrate's, from where a common vacuum level puts them."}, "search": ["the learned potential PET-MAD, with D3's dispersion, relaxed 32 placings, and has a work of separation of 0.50 J/m² for this one", "Cu₂ZnGeSe₄ ends, before relaxing and in one cell of its face, in Cu, Se₂ at 1.3 Å, ZnGe at 2.8 Å (the cut goes through a plane of Cu₂, and leaves it partly filled, with Cu)", "LaOCl ends, before relaxing and in one cell of its face, in Cl, La at 1.3 Å, O₂ at 2.5 Å"], "other_endings": [], "bonding": "shortest distance across 2.63 Å (Cl–Cu, the film's atom first); contacts within 1.17 times their covalent radii and 0.7 Å of both atoms' shortest: Cl–Cu 6.5 per nm² at 2.63–2.67 Å, La–Se 6.5 per nm² at 3.82 Å", "structure": {"cell_A": [[5.562, 0.0, 0.0], [0.0, 5.562, 0.0], [0.0, 0.0, 56.0]], "symbols": "Cu Se Se Zn Ge Se Se Cu Cu Se Se Zn Ge Se Se Cu Cu Se Se Zn Ge Se Se Cu Cu Se Se Zn Ge Se Se Cu Cl La O O La Cl Cl La O O La Cl Cl La O O La Cl Cl La O O La Cl Cl La O O La Cl Cl La O O La Cl", "substrate_atoms": 32, "positions_from_the_learned_potential_A": [[2.78, 0.02, 6.93], [1.17, 4.06, 7.12], [4.4, 1.51, 7.12], [2.78, 2.78, 8.53], [5.56, 5.56, 8.59], [4.18, 4.2, 10.03], [1.37, 1.36, 10.03], [5.56, 2.78, 11.37], [2.78, 5.56, 11.37], [4.14, 1.42, 12.72], [1.42, 4.14, 12.72], [5.56, 5.56, 14.16], [2.78, 2.78, 14.16], [1.42, 1.42, 15.6], [4.14, 4.14, 15.6], [2.78, 5.56, 16.94], [5.56, 2.78, 16.94], [1.36, 4.2, 18.29], [4.2, 1.36, 18.29], [2.78, 2.78, 19.73], [5.56, 5.56, 19.73], [4.2, 4.2, 21.17], [1.36, 1.36, 21.17], [0.0, 2.78, 22.5], [2.78, 5.56, 22.54], [4.16, 1.43, 23.86], [1.41, 4.13, 23.86], [0.0, 0.0, 25.31], [2.79, 2.78, 25.3], [1.58, 1.27, 26.73], [3.98, 4.3, 26.73], [0.01, 2.8, 27.33], [4.17, 4.17, 49.07], [1.39, 4.17, 47.59], [0.0, 0.0, 46.31], [0.0, 2.78, 46.31], [4.17, 4.17, 45.02], [1.39, 4.17, 43.62], [4.17, 4.17, 41.74], [1.39, 4.17, 40.35], [5.56, 5.56, 39.06], [5.56, 2.78, 39.07], [4.17, 4.17, 37.78], [1.39, 4.17, 36.39], [4.17, 4.17, 34.51], [1.39, 4.17, 33.11], [5.56, 5.56, 31.83], [5.56, 2.78, 31.83], [4.17, 4.17, 30.54], [1.34, 4.17, 29.14], [1.39, 1.39, 49.07], [4.17, 1.39, 47.59], [2.78, 2.78, 46.31], [2.78, 5.56, 46.31], [1.39, 1.39, 45.02], [4.17, 1.39, 43.62], [1.39, 1.39, 41.74], [4.17, 1.39, 40.35], [2.78, 2.78, 39.06], [2.78, 0.0, 39.07], [1.39, 1.39, 37.78], [4.17, 1.39, 36.39], [1.39, 1.39, 34.51], [4.17, 1.39, 33.11], [2.78, 2.78, 31.82], [2.78, 5.56, 31.82], [1.39, 1.39, 30.54], [4.22, 1.39, 29.14]], "relaxed_positions_A": [[2.78, 0.02, 6.93], [1.17, 4.06, 7.12], [4.4, 1.51, 7.12], [2.78, 2.78, 8.53], [5.56, 5.56, 8.59], [4.18, 4.2, 10.03], [1.37, 1.36, 10.03], [5.56, 2.78, 11.37], [2.78, 5.56, 11.37], [4.14, 1.42, 12.72], [1.42, 4.14, 12.72], [5.56, 5.56, 14.16], [2.78, 2.78, 14.16], [1.42, 1.42, 15.6], [4.14, 4.14, 15.6], [2.78, 5.56, 16.94], [5.56, 2.78, 16.94], [1.36, 4.2, 18.29], [4.2, 1.36, 18.29], [2.78, 2.78, 19.73], [5.56, 5.56, 19.73], [4.2, 4.2, 21.17], [1.36, 1.36, 21.17], [0.0, 2.78, 22.5], [2.78, 5.56, 22.54], [4.16, 1.43, 23.86], [1.41, 4.13, 23.86], [0.0, 0.0, 25.31], [2.79, 2.78, 25.3], [1.58, 1.27, 26.73], [3.98, 4.3, 26.73], [0.01, 2.8, 27.33], [4.17, 4.17, 49.07], [1.39, 4.17, 47.59], [0.0, 0.0, 46.31], [0.0, 2.78, 46.31], [4.17, 4.17, 45.02], [1.39, 4.17, 43.62], [4.17, 4.17, 41.74], [1.39, 4.17, 40.35], [5.56, 5.56, 39.06], [5.56, 2.78, 39.07], [4.17, 4.17, 37.78], [1.39, 4.17, 36.39], [4.17, 4.17, 34.51], [1.39, 4.17, 33.11], [5.56, 5.56, 31.83], [5.56, 2.78, 31.83], [4.17, 4.17, 30.54], [1.34, 4.17, 29.14], [1.39, 1.39, 49.07], [4.17, 1.39, 47.59], [2.78, 2.78, 46.31], [2.78, 5.56, 46.31], [1.39, 1.39, 45.02], [4.17, 1.39, 43.62], [1.39, 1.39, 41.74], [4.17, 1.39, 40.35], [2.78, 2.78, 39.06], [2.78, 0.0, 39.07], [1.39, 1.39, 37.78], [4.17, 1.39, 36.39], [1.39, 1.39, 34.51], [4.17, 1.39, 33.11], [2.78, 2.78, 31.82], [2.78, 5.56, 31.82], [1.39, 1.39, 30.54], [4.22, 1.39, 29.14]], "largest_force_eV_per_A": 0.076}, "notes_on_the_results": {"known_limit": "Our DFT code often warns that a k-mesh, which is shifted off Γ, lacks the crystal's symmetry. For 107 bulk crystals with that warning, the HSE06 gaps were within 0.1 eV of VASP's. Its effect on the slabs is untested. ", "warnings": ["Cu₂ZnGeSe₄'s bare levels, and so the dipole, are those of its partly filled plane, and may be far from a real surface's. So may the line-up, where the crystals hardly bond.", "In the slab of LaOCl, the elements' potentials have shifted from the bulk's by amounts that differ by 0.33 eV, and their mean places its edges."]}, "run_times": ["structure search with the learned potential PET-MAD and D3 (68 atoms): 134 s on 16 vCPUs (AMD EPYC).", "r²SCAN+rVV10 potentials and edges of a bulk crystal in our DFT code, 2 runs (6 to 8 atoms): 6 to 9 s each on 16 vCPUs (AMD EPYC, Intel Xeon).", "HSE06 band edges of a bulk crystal in our DFT code, 2 runs (6 to 8 atoms): 8 to 12 s each on 16 vCPUs (AMD EPYC).", "r²SCAN+rVV10 relaxation of a slab in our DFT code, 3 runs (32 to 68 atoms): 20 to 116 s each on 16 vCPUs (AMD EPYC, Intel Xeon).", "r²SCAN+rVV10 single point of a slab in our DFT code, 3 runs (32 to 68 atoms): 25 to 107 s each on 16 vCPUs (AMD EPYC, Intel Xeon)."]}